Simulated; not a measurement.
{"formula": "W6Mn6C", "space_group": "Fd-3m", "property": "Bader charges", "method": {"name": "r²SCAN, with Bader's analysis of the density", "program": "our DFT code", "known_error": "In our tests on over 100 crystals, our DFT code's and VASP's mean charges of an element differed by 0.01 e in the median, and by about 0.3 e at most, in perchlorates, where our DFT code's match a calculation with all the electrons."}, "notes": ["Sites are numbered by element in the order of the structure's list, and are given only where an element's atoms differ by 0.05 e or more.", "A Bader charge is not an oxidation state: in a salt it's usually smaller, and in an alloy it also counts how the atoms share the space.", "Our own script averages the atoms' charges, and gives any maximum of the density on a bond between two like atoms of a non-metal or metalloid to those atoms.", "Electrons between the atoms, as in an electride, count as an atom's unless the density has a maximum there.", "The values leave out spin–orbit coupling.", "The remaining notes are on the crystal's structure and ground state.", "r²SCAN can give a metal moments that are too large, or that the real one lacks, and can choose the wrong order."], "caution": "The crystal's structure or ground state is in some doubt; see the notes after the results.", "values": {"mean_charges_e": {"W": 0.33, "Mn": -0.03, "C": -1.74}, "charges_of_unlike_sites_e": {"Mn1": -0.19, "Mn2": 0.04}, "mean_basin_volumes_Å3": {"W": 15.7, "Mn": 10.8, "C": 9.8}}, "structure": {"origin_choice": 2, "cell": {"a": 11.048}, "sites": [["W", "48f", 0.4291, 0.125, 0.125], ["Mn", "16c", 0, 0, 0], ["Mn", "32e", 0.2059, 0.2059, 0.2059], ["C", "8b", 0.375, 0.375, 0.375]], "relaxed_in": "r²SCAN", "starting_structure": "a guess, made by putting other elements into another crystal's structure, and relaxing or resizing it with learned potentials"}, "ground_state": {"method": "r²SCAN", "program": "our DFT code", "energy_above_hull_meV_per_atom": 88, "magnetic_order": "antiferromagnetic"}, "notes_on_the_results": {"notes": ["The remaining notes are on the crystal's structure and ground state.", "In its magnetic order, a distortion strains the crystal by up to 0.3% and shifts atoms by up to 0.02 Å, which is averaged out in the structure that is given."]}, "run_times": {"this_property": ["Our DFT code, r²SCAN single point with Bader charges (26 atoms, 7×7×7 k-mesh, spin-polarised): 3.7 min on 16 vCPUs (Intel Xeon)."]}}